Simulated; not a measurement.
{"material": "Pm-3m ScAl₃(100) on I-42d CaGeN₂(100)", "family": "metals on semiconductors and insulators", "design": {"substrate": "CaGeN2", "film": "ScAl3", "fit": 1}, "method": "One abrupt interface between two stoichiometric slabs in vacuum, at 0 K, with the film strained to the substrate. Indices are on the axes of each space group's standard setting. Each crystal was relaxed beforehand in r²SCAN+rVV10 in VASP. The learned potential PET-MAD ranked its faces and endings, and with D3 chose the arrangement, and but for magnetic metals and some other magnets set the film's thinning and inner displacements and each slab's far face, which DFT holds as they are. r²SCAN+rVV10 in our DFT code (PAW, 480 eV, dipole correction) relaxed up to 6 Å on each side of the interface, and the same atoms of each slab alone, for up to three pairs of endings. The values are those of the pair with the highest work of separation less the cost of its two cuts, which is the potential's less what the bare slabs gain in DFT. Band edges are those of the unstrained bulk crystals in HSE06, plus any spin–orbit shift from r²SCAN in VASP, lined up by the atoms' potentials in each slab's middle, and followed to the interface along any field there.", "check_against_measurements": {"summary": "The barriers were compared with published measurements on 249 pairs, whatever face was measured and with a pair's two barriers related by its measured gap, and were 0.45 eV off for electrons and 0.53 for holes (root mean square), with the largest misses on wide gaps. Their differences between two substrates under one metal beat predicting none, though for electrons only narrowly without the gaps of over 5 eV, but those between two metals on one substrate didn't: they were 0.44 eV off against 0.38, though 70% of those measured at 0.2 eV or more had the right sign. The works were compared with those of 62 pairs, mostly from liquid drops on ceramics or glass and then raised by 28% (the median by which the solid metals' calculated surface energies exceed their liquids' measured surface tensions), and were 0.76 J/m² too high on average, most of all on nitrides, SiC and diamond, and their differences were worse than predicting none (1.04 against 0.54 J/m²). The dipole is unchecked. Where two metals' barriers were calculated to differ by 0.65 eV or more, the measured difference was typically a third of that, so a ranking of metals is the calculation's, and may not hold in real contacts. The 25 electron barriers that were calculated at 0.6 eV or less, with 1.5 eV or more for holes, were 0.5 eV too low on average. About a fifth of the library was added after this comparison: most of its magnets, ordered alloys and semimetals, every crystal of over 24 atoms, and those with Pr, Nd or a noble gas. Eleven electron barriers with those metals, seven of them Cr's, were then 0.77 eV off, or 0.43 without Cr on BN, which was 2.2 eV too low. Three more were stopped unfinished.", "properties": {"electron barrier": {"bar": "missed, with an error in a change of substrate of 0.63 eV, against a bar of 0.40 and 1.31 for predicting no change", "least_change_taken_as_resolved": "0.65 eV"}, "hole barrier": {"bar": "missed, with an error in a change of substrate of 0.80 eV, against a bar of 0.40 and 1.71 for predicting no change", "least_change_taken_as_resolved": "0.8 eV"}}, "failed": {"a barrier's change between two metals on one substrate": "an error of 0.44 eV, against a bar of 0.40 and 0.38 for predicting no change", "work of separation": "an error in a change of 1.04 J/m², against a bar of 0.45 and 0.54 for predicting no change"}}, "known_limit": "Against measurements of liquid metals on crystals with a gap, this method's works of separation did worse than predicting no change. They are those of ideal, clean faces, and can be many times the measured ones, above all on diamond, SiC and nitrides.", "warnings": ["Nothing tests how far the two crystals would react in time, or whether this interface could be grown. Other faces, endings or oxygen contents can give very different values."], "caution": "Some of these results are doubtful; see the notes after them.", "substrate": {"formula": "CaGeN2", "space_group": "I-42d", "lattice_lengths_A": [5.435, 5.435, 7.067], "face": "(100)", "cells_in_the_ending": 1, "outer_planes_before_relaxing": "N, N at 0.4 Å, Ca₂Ge₂ at 1.8 Å, N at 2.7 Å (the cut goes through a plane of N₂, and leaves it partly filled, with N)", "on_the_relaxed_bare_face": "each element's outermost atom lies at a depth of 0.0 Å for N, 3.5 Å for Ca and 3.6 Å for Ge", "hse06_gap_eV": 4.01, "r2scan_rvv10_gap_without_spin_orbit_coupling_eV": 3.28, "spin_orbit_coupling_included": true, "bare_ionisation_energy_eV": 5.6, "bare_electron_affinity_eV": 1.59}, "film": {"formula": "ScAl3", "space_group": "Pm-3m", "lattice_lengths_A": [4.079, 4.079, 4.079], "face": "(100)", "cells_in_the_ending": 1, "outer_planes_before_relaxing": "ScAl, Al₂ at 2.0 Å", "on_the_relaxed_bare_face": "each element's outermost atom lies at a depth of 0.0 Å for Sc and 0.1 Å for Al", "note": "The lattice lengths are the unstrained crystal's, and the bare levels the strained film's.", "bare_work_function_eV": 3.75}, "fit": "7 cells of ScAl₃(100) on 3 of CaGeN₂(100), with [021] along [011], in 115.2 Å² and 252 atoms; the film is strained by +2.9% and −3.9% in the plane and +0.4% along its normal", "values": {"electron_barrier_eV": 1.82, "hole_barrier_eV": 2.19, "work_of_separation_J_per_m2": 2.67, "shortest_distance_across_A": 1.83, "interface_dipole_eV": 0.34}, "standard_errors": {"work_of_separation_J_per_m2": 0.01, "electron_barrier_eV": 0.02, "hole_barrier_eV": 0.02, "interface_dipole_eV": 0.36, "shortest_distance_across_A": 0.01}, "definitions": {"electron_barrier_eV": "The substrate's conduction edge less the Fermi level.", "hole_barrier_eV": "The Fermi level less the substrate's valence edge.", "work_of_separation_J_per_m2": "The energy to part the interface into two relaxed slabs, with the film still strained.", "shortest_distance_across_A": "The shortest distance between an atom of the substrate and one of the film.", "interface_dipole_eV": "How far joining raises the film's levels against the substrate's, from where a common vacuum level puts them.", "standard_errors": "Rough allowances for tied endings, a field in a slab, charge in r²SCAN's bands or a semimetal's gap on the k-mesh. They aren't statistical, and leave out the method's own error."}, "search": ["the learned potential PET-MAD, with D3's dispersion, relaxed 32 placings of 4 pairs of endings, and has a work of separation of 2.79 J/m² for this one", "CaGeN₂ ends, before relaxing and in one cell of its face, in N, N at 0.4 Å, Ca₂Ge₂ at 1.8 Å, N at 2.7 Å (the cut goes through a plane of N₂, and leaves it partly filled, with N)", "ScAl₃ ends, before relaxing and in one cell of its face, in ScAl, Al₂ at 2.0 Å"], "other_endings": ["in the same DFT with ScAl₃ ending in Al₂, ScAl at 2.0 Å, which ranks 0.05 J/m² behind: electron barrier 1.77 eV, hole barrier 2.24 eV, dipole +1.05 eV and work of separation 2.66 J/m², with a bare work function of 4.42 eV for ScAl₃ and Al–N nearest across (its joined cell's furthest atom, of N, moved 1.34 Å; less sure, for states deep in a bare slab's gap, a rearranged joined cell, a rearranged bare slab and the start of a reaction or of mixing)", "in the same DFT with CaGeN₂ ending in N, N at 0.4 Å, Ca₂Ge₂ at 1.4 Å, N at 2.3 Å (the cut goes through a plane of N₂, and leaves it partly filled, with N) and ScAl₃ ending in Al₂, ScAl at 2.0 Å, which ranks 0.18 J/m² behind: electron barrier 1.94 eV, hole barrier 2.07 eV, dipole +0.28 eV and work of separation 2.44 J/m², with a bare ionisation energy of 6.22 eV for CaGeN₂, a bare work function of 4.42 eV for ScAl₃ and Al–N nearest across (its joined cell's furthest atom, of N, moved 0.93 Å; less sure, for states deep in a bare slab's gap)", "another pair of endings ties with the first, in this ranking or in the potential's alone, so its values could have come first"], "bonding": "shortest distance across 1.83 Å (Al–N, the film's atom first); contacts within 1.17 times their covalent radii and 0.7 Å of both atoms' shortest: Al–N 6.9 per nm² at 1.83–2.00 Å, Sc–N 10.4 per nm² at 2.12–2.43 Å, Sc–Ge 4.3 per nm² at 2.76–2.98 Å", "structure": {"cell_A": [[5.435, 7.067, 0.0], [-10.87, 7.067, 0.0], [0.0, 0.0, 44.8]], "symbols": "N N Ca Ca Ge Ge N N N N Ca Ca Ge Ge N N N N Ca Ca Ge Ge N N N N Ca Ca Ge Ge N N N N Ca Ca Ge Ge N N N N Ca Ca Ge Ge N N N N Ca Ca Ge Ge N N N N Ca Ca Ge Ge N N N N Ca Ca Ge Ge N N N N Ca Ca Ge Ge N N N N Ca Ca Ge Ge N N N N Ca Ca Ge Ge N N N N Ca Ca Ge Ge N N N N Ca Ca Ge Ge N N N N Ca Ca Ge Ge N N N N Ca Ca Ge Ge N N N N Ca Ca Ge Ge N N N N Ca Ca Ge Ge N N N N Ca Ca Ge Ge N N N N Ca Ca Ge Ge N N N N Ca Ca Ge Ge N N Al Al Sc Al Al Al Sc Al Al Al Sc Al Al Al Sc Al Al Al Sc Al Al Al Sc Al Al Al Sc Al Al Al Sc Al Al Al Sc Al Al Al Sc Al Al Al Sc Al Al Al Sc Al Al Al Sc Al Al Al Sc Al Al Al Sc Al Al Al Sc Al Al Al Sc Al Al Al Sc Al Al Al Sc Al Al Al Sc Al Al Al Sc Al", "substrate_atoms": 168, "positions_from_the_learned_potential_A": [[-9.0, 6.69, 7.05], [-2.49, 7.18, 7.29], [-5.62, 7.27, 8.34], [-2.72, 12.04, 8.51], [-5.42, 10.75, 8.45], [-2.89, 8.98, 8.49], [-1.29, 9.62, 9.26], [-4.47, 11.26, 10.01], [-3.68, 7.99, 9.85], [-6.78, 6.13, 10.2], [-2.64, 10.46, 11.28], [-5.37, 8.89, 11.17], [-2.7, 7.06, 11.15], [-5.41, 12.36, 11.2], [-9.49, 6.21, 12.1], [-1.78, 8.0, 12.49], [-6.35, 4.46, 12.57], [-4.08, 9.72, 12.98], [-5.44, 7.07, 13.91], [-8.15, 5.3, 13.91], [-5.44, 10.6, 13.91], [-2.72, 8.83, 13.91], [-1.36, 9.72, 14.84], [-4.51, 11.48, 15.27], [-3.65, 7.95, 15.27], [-6.79, 6.18, 15.7], [-2.72, 10.6, 16.62], [-5.44, 8.83, 16.62], [-2.72, 7.07, 16.62], [-5.44, 12.37, 16.62], [-9.51, 6.18, 17.55], [-1.79, 7.95, 17.98], [-6.36, 4.42, 17.98], [-4.08, 9.72, 18.41], [-5.44, 7.07, 19.34], [-8.15, 5.3, 19.34], [-5.44, 10.6, 19.34], [-2.72, 8.83, 19.34], [-1.36, 9.72, 20.27], [-4.52, 11.51, 20.64], [-3.64, 7.93, 20.71], [-6.72, 6.17, 21.11], [-2.76, 10.67, 22.02], [-5.47, 8.84, 22.0], [-2.7, 7.08, 22.08], [-5.43, 12.35, 22.01], [-3.92, 13.04, 22.9], [-1.8, 8.09, 23.4], [-6.29, 4.24, 23.29], [-4.17, 9.72, 23.79], [-4.96, 7.53, 24.73], [-7.77, 5.55, 24.64], [-5.33, 10.79, 24.8], [-2.58, 9.24, 24.67], [-3.22, 8.44, 26.25], [-7.1, 5.42, 27.41], [1.87, 6.69, 7.05], [-7.93, 7.18, 7.29], [-0.18, 0.2, 8.34], [2.71, 4.98, 8.51], [0.01, 3.68, 8.45], [-8.32, 8.98, 8.49], [-6.73, 9.62, 9.26], [0.96, 4.19, 10.01], [-9.11, 7.99, 9.85], [4.09, 6.13, 10.2], [-8.07, 10.46, 11.28], [0.06, 1.82, 11.17], [-8.13, 7.06, 11.15], [0.03, 5.29, 11.2], [1.38, 6.21, 12.1], [-7.21, 8.0, 12.49], [-6.35, 11.53, 12.57], [1.36, 2.65, 12.98], [-10.87, 7.07, 13.91], [2.72, 5.3, 13.91], [0.0, 3.53, 13.91], [-8.15, 8.83, 13.91], [-6.79, 9.72, 14.84], [0.93, 4.42, 15.27], [-9.08, 7.95, 15.27], [4.08, 6.18, 15.7], [-8.15, 10.6, 16.62], [0.0, 1.77, 16.62], [-8.15, 7.07, 16.62], [0.0, 5.3, 16.62], [1.36, 6.18, 17.55], [-7.22, 7.95, 17.98], [-6.36, 11.48, 17.98], [1.36, 2.65, 18.41], [-10.87, 7.07, 19.34], [2.72, 5.3, 19.34], [0.0, 3.53, 19.34], [-8.15, 8.83, 19.34], [-6.79, 9.72, 20.27], [0.94, 4.4, 20.7], [-9.07, 7.97, 20.74], [4.08, 6.23, 21.14], [2.7, 3.51, 22.13], [-0.03, 1.9, 22.08], [-8.09, 7.04, 22.02], [0.01, 5.25, 22.08], [1.35, 6.15, 23.02], [-7.1, 7.76, 23.47], [-6.37, 11.48, 23.38], [1.43, 2.33, 23.97], [-10.62, 7.11, 24.51], [2.91, 5.65, 24.78], [0.41, 3.68, 24.84], [-7.97, 8.69, 24.91], [-8.83, 7.28, 26.07], [4.62, 6.61, 26.46], [-3.57, 6.69, 7.05], [2.94, 7.18, 7.29], [-0.18, 7.27, 8.34], [-2.72, 4.98, 8.51], [-5.42, 3.68, 8.45], [-2.89, 1.91, 8.49], [-1.29, 2.55, 9.26], [-4.47, 4.19, 10.01], [1.76, 7.99, 9.85], [-1.34, 6.13, 10.2], [-2.64, 3.4, 11.28], [0.06, 8.89, 11.17], [2.74, 7.06, 11.15], [-5.41, 5.29, 11.2], [-4.06, 6.21, 12.1], [3.66, 8.0, 12.49], [-0.92, 4.46, 12.57], [-4.08, 2.65, 12.98], [0.0, 7.07, 13.91], [-2.72, 5.3, 13.91], [-5.44, 3.53, 13.91], [-2.72, 1.77, 13.91], [-1.36, 2.65, 14.84], [-4.51, 4.42, 15.27], [1.79, 7.95, 15.27], [-1.36, 6.18, 15.7], [-2.72, 3.53, 16.62], [0.0, 8.83, 16.62], [2.72, 7.07, 16.62], [-5.44, 5.3, 16.62], [-4.08, 6.18, 17.55], [3.65, 7.95, 17.98], [-0.93, 4.42, 17.98], [-4.08, 2.65, 18.41], [0.0, 7.07, 19.34], [-2.72, 5.3, 19.34], [-5.44, 3.53, 19.34], [-2.72, 1.77, 19.34], [-1.36, 2.65, 20.27], [-4.47, 4.38, 20.7], [1.78, 8.01, 20.74], [-1.35, 6.17, 21.19], [-2.73, 3.39, 22.02], [-0.04, 8.97, 22.07], [2.69, 7.07, 22.06], [-5.37, 5.28, 22.06], [-3.99, 6.12, 23.03], [3.63, 7.94, 23.45], [-0.79, 4.11, 23.35], [1.33, 9.67, 24.0], [-0.1, 7.21, 24.8], [-2.68, 4.84, 24.67], [-0.07, 10.59, 24.87], [2.76, 8.78, 24.9], [1.86, 7.49, 26.15], [-1.25, 5.6, 26.36], [-0.21, 10.13, 37.75], [1.35, 7.6, 37.74], [-3.7, 2.55, 35.63], [-0.59, 8.1, 35.7], [-0.2, 10.12, 33.6], [1.35, 7.6, 33.6], [-3.67, 2.56, 31.55], [-0.6, 8.1, 31.51], [-0.19, 10.24, 29.57], [1.45, 7.49, 29.64], [1.57, 9.44, 27.38], [-0.56, 8.08, 28.22], [-4.09, 11.13, 37.75], [-2.53, 8.61, 37.74], [-2.15, 10.63, 35.63], [-4.47, 9.11, 35.7], [-4.08, 11.13, 33.6], [-2.53, 8.61, 33.6], [-2.16, 10.68, 31.58], [-4.49, 9.12, 31.57], [-4.05, 11.08, 29.44], [-2.65, 8.66, 29.63], [-1.94, 10.22, 27.22], [-4.52, 9.11, 27.49], [2.9, 5.08, 37.75], [-6.42, 9.62, 37.74], [-6.03, 11.64, 35.63], [-8.36, 10.12, 35.7], [2.9, 5.07, 33.6], [-6.41, 9.62, 33.6], [-6.02, 11.62, 31.56], [-8.35, 10.12, 31.54], [2.86, 5.13, 29.46], [-6.47, 9.71, 29.46], [-5.97, 11.79, 27.35], [2.46, 3.29, 27.51], [-0.98, 6.09, 37.75], [0.57, 3.56, 37.74], [0.96, 5.58, 35.63], [-1.37, 4.06, 35.7], [-0.98, 6.08, 33.6], [0.57, 3.56, 33.6], [0.98, 5.52, 31.63], [-1.38, 4.05, 31.58], [-0.99, 5.94, 29.66], [0.51, 3.57, 29.39], [0.68, 5.68, 27.33], [-1.49, 3.99, 27.39], [-4.87, 7.1, 37.75], [-3.31, 4.57, 37.74], [-2.92, 6.59, 35.63], [-5.25, 5.07, 35.7], [-4.86, 7.09, 33.6], [-3.31, 4.57, 33.6], [-2.95, 6.57, 31.59], [-5.24, 5.08, 31.55], [-4.86, 7.13, 29.44], [-3.35, 4.57, 29.39], [-2.73, 6.72, 27.39], [-5.2, 5.21, 27.2], [-8.75, 8.11, 37.75], [-7.19, 5.58, 37.74], [-6.8, 7.6, 35.63], [-9.13, 6.08, 35.7], [-8.74, 8.1, 33.6], [-7.19, 5.58, 33.6], [-6.79, 7.6, 31.52], [-9.13, 6.1, 31.55], [-8.77, 8.15, 29.54], [-7.14, 5.53, 29.42], [-7.05, 7.75, 27.41], [-8.96, 5.83, 27.33], [-1.76, 2.05, 37.75], [-5.64, 13.65, 37.74], [0.18, 1.54, 35.63], [3.29, 7.09, 35.7], [-1.76, 2.04, 33.6], [-5.64, 13.66, 33.6], [0.17, 1.57, 31.55], [3.31, 7.08, 31.59], [-1.75, 1.97, 29.39], [-5.58, 13.62, 29.59], [0.36, 1.19, 27.32], [3.18, 7.1, 27.5]], "relaxed_positions_A": [[-9.0, 6.69, 7.05], [-2.49, 7.18, 7.29], [-5.62, 7.27, 8.34], [-2.72, 12.04, 8.51], [-5.42, 10.75, 8.45], [-2.89, 8.98, 8.49], [-1.29, 9.62, 9.26], [-4.47, 11.26, 10.01], [-3.68, 7.99, 9.85], [-6.78, 6.13, 10.2], [-2.64, 10.46, 11.28], [-5.37, 8.89, 11.17], [-2.7, 7.06, 11.15], [-5.41, 12.36, 11.2], [-9.49, 6.21, 12.1], [-1.78, 8.0, 12.49], [-6.35, 4.46, 12.57], [-4.08, 9.72, 12.98], [-5.44, 7.07, 13.91], [-8.15, 5.3, 13.91], [-5.44, 10.6, 13.91], [-2.72, 8.83, 13.91], [-1.36, 9.72, 14.84], [-4.51, 11.48, 15.27], [-3.65, 7.95, 15.27], [-6.79, 6.18, 15.7], [-2.72, 10.6, 16.62], [-5.44, 8.83, 16.62], [-2.72, 7.07, 16.62], [-5.44, 12.37, 16.62], [-9.51, 6.18, 17.55], [-1.79, 7.95, 17.98], [-6.36, 4.42, 17.98], [-4.08, 9.72, 18.41], [-5.44, 7.07, 19.34], [-8.15, 5.3, 19.34], [-5.44, 10.6, 19.34], [-2.72, 8.83, 19.34], [-1.36, 9.72, 20.27], [-4.52, 11.52, 20.64], [-3.64, 7.93, 20.71], [-6.72, 6.16, 21.09], [-2.78, 10.66, 22.03], [-5.48, 8.8, 22.0], [-2.7, 7.08, 22.09], [-5.43, 12.35, 22.01], [-3.92, 13.02, 22.91], [-1.83, 8.09, 23.43], [-6.31, 4.23, 23.29], [-4.21, 9.68, 23.78], [-4.93, 7.5, 24.72], [-7.75, 5.57, 24.65], [-5.35, 10.79, 24.78], [-2.61, 9.26, 24.69], [-3.26, 8.43, 26.25], [-7.1, 5.48, 27.4], [1.87, 6.69, 7.05], [-7.93, 7.18, 7.29], [-0.18, 0.2, 8.34], [2.71, 4.98, 8.51], [0.01, 3.68, 8.45], [-8.32, 8.98, 8.49], [-6.73, 9.62, 9.26], [0.96, 4.19, 10.01], [-9.11, 7.99, 9.85], [4.09, 6.13, 10.2], [-8.07, 10.46, 11.28], [0.06, 1.82, 11.17], [-8.13, 7.06, 11.15], [0.03, 5.29, 11.2], [1.38, 6.21, 12.1], [-7.21, 8.0, 12.49], [-6.35, 11.53, 12.57], [1.36, 2.65, 12.98], [-10.87, 7.07, 13.91], [2.72, 5.3, 13.91], [0.0, 3.53, 13.91], [-8.15, 8.83, 13.91], [-6.79, 9.72, 14.84], [0.93, 4.42, 15.27], [-9.08, 7.95, 15.27], [4.08, 6.18, 15.7], [-8.15, 10.6, 16.62], [0.0, 1.77, 16.62], [-8.15, 7.07, 16.62], [0.0, 5.3, 16.62], [1.36, 6.18, 17.55], [-7.22, 7.95, 17.98], [-6.36, 11.48, 17.98], [1.36, 2.65, 18.41], [-10.87, 7.07, 19.34], [2.72, 5.3, 19.34], [0.0, 3.53, 19.34], [-8.15, 8.83, 19.34], [-6.79, 9.72, 20.27], [0.94, 4.41, 20.7], [-9.07, 7.95, 20.73], [4.08, 6.22, 21.14], [2.7, 3.55, 22.13], [-0.02, 1.95, 22.1], [-8.09, 7.02, 22.02], [0.0, 5.25, 22.09], [1.36, 6.16, 23.01], [-7.08, 7.72, 23.46], [-6.38, 11.49, 23.37], [1.5, 2.34, 23.93], [-10.59, 7.15, 24.5], [2.92, 5.64, 24.79], [0.42, 3.62, 24.88], [-7.91, 8.69, 24.89], [-8.82, 7.31, 26.06], [4.66, 6.64, 26.45], [-3.57, 6.69, 7.05], [2.94, 7.18, 7.29], [-0.18, 7.27, 8.34], [-2.72, 4.98, 8.51], [-5.42, 3.68, 8.45], [-2.89, 1.91, 8.49], [-1.29, 2.55, 9.26], [-4.47, 4.19, 10.01], [1.76, 7.99, 9.85], [-1.34, 6.13, 10.2], [-2.64, 3.4, 11.28], [0.06, 8.89, 11.17], [2.74, 7.06, 11.15], [-5.41, 5.29, 11.2], [-4.06, 6.21, 12.1], [3.66, 8.0, 12.49], [-0.92, 4.46, 12.57], [-4.08, 2.65, 12.98], [0.0, 7.07, 13.91], [-2.72, 5.3, 13.91], [-5.44, 3.53, 13.91], [-2.72, 1.77, 13.91], [-1.36, 2.65, 14.84], [-4.51, 4.42, 15.27], [1.79, 7.95, 15.27], [-1.36, 6.18, 15.7], [-2.72, 3.53, 16.62], [0.0, 8.83, 16.62], [2.72, 7.07, 16.62], [-5.44, 5.3, 16.62], [-4.08, 6.18, 17.55], [3.65, 7.95, 17.98], [-0.93, 4.42, 17.98], [-4.08, 2.65, 18.41], [0.0, 7.07, 19.34], [-2.72, 5.3, 19.34], [-5.44, 3.53, 19.34], [-2.72, 1.77, 19.34], [-1.36, 2.65, 20.27], [-4.47, 4.38, 20.69], [1.78, 8.01, 20.74], [-1.33, 6.19, 21.19], [-2.75, 3.38, 22.02], [-0.06, 8.93, 22.08], [2.7, 7.08, 22.07], [-5.38, 5.27, 22.06], [-3.99, 6.09, 23.02], [3.64, 7.95, 23.46], [-0.79, 4.1, 23.34], [1.28, 9.62, 23.97], [-0.09, 7.15, 24.77], [-2.69, 4.79, 24.67], [-0.11, 10.53, 24.86], [2.72, 8.78, 24.9], [1.88, 7.43, 26.15], [-1.23, 5.56, 26.33], [-0.19, 10.14, 37.78], [1.37, 7.62, 37.77], [-3.68, 2.57, 35.66], [-0.57, 8.12, 35.72], [-0.18, 10.14, 33.63], [1.37, 7.62, 33.63], [-3.65, 2.58, 31.56], [-0.58, 8.12, 31.55], [-0.18, 10.21, 29.56], [1.44, 7.53, 29.63], [1.59, 9.41, 27.36], [-0.57, 8.09, 28.14], [-4.07, 11.15, 37.78], [-2.51, 8.62, 37.77], [-2.13, 10.64, 35.66], [-4.46, 9.13, 35.72], [-4.07, 11.15, 33.63], [-2.51, 8.63, 33.63], [-2.14, 10.68, 31.58], [-4.46, 9.13, 31.57], [-4.04, 11.07, 29.44], [-2.62, 8.66, 29.63], [-1.95, 10.24, 27.2], [-4.51, 9.03, 27.53], [2.92, 5.1, 37.78], [-6.4, 9.63, 37.77], [-6.01, 11.65, 35.66], [-8.34, 10.14, 35.72], [2.92, 5.09, 33.63], [-6.4, 9.64, 33.63], [-6.0, 11.64, 31.57], [-8.35, 10.14, 31.55], [2.88, 5.14, 29.47], [-6.46, 9.72, 29.45], [-5.95, 11.78, 27.34], [2.45, 3.34, 27.52], [-0.96, 6.11, 37.78], [0.59, 3.58, 37.77], [0.98, 5.6, 35.66], [-1.35, 4.08, 35.72], [-0.96, 6.1, 33.63], [0.59, 3.58, 33.63], [0.99, 5.58, 31.64], [-1.34, 4.08, 31.58], [-0.97, 5.97, 29.64], [0.54, 3.6, 29.43], [0.7, 5.73, 27.33], [-1.41, 3.94, 27.34], [-4.85, 7.11, 37.78], [-3.29, 4.59, 37.77], [-2.9, 6.61, 35.66], [-5.23, 5.09, 35.72], [-4.84, 7.11, 33.63], [-3.29, 4.59, 33.63], [-2.92, 6.58, 31.61], [-5.22, 5.1, 31.56], [-4.83, 7.11, 29.46], [-3.31, 4.56, 29.39], [-2.7, 6.69, 27.36], [-5.2, 5.23, 27.19], [-8.73, 8.12, 37.78], [-7.17, 5.6, 37.77], [-6.79, 7.62, 35.66], [-9.11, 6.1, 35.72], [-8.73, 8.12, 33.63], [-7.17, 5.6, 33.63], [-6.79, 7.62, 31.52], [-9.12, 6.11, 31.56], [-8.76, 8.17, 29.54], [-7.13, 5.54, 29.4], [-7.1, 7.78, 27.37], [-8.97, 5.86, 27.29], [-1.74, 2.07, 37.78], [-5.62, 13.67, 37.77], [0.2, 1.56, 35.66], [3.31, 7.11, 35.72], [-1.74, 2.06, 33.63], [-5.62, 13.67, 33.63], [0.19, 1.58, 31.56], [3.32, 7.09, 31.61], [-1.72, 2.0, 29.38], [-5.57, 13.64, 29.57], [0.36, 1.25, 27.3], [3.22, 7.1, 27.49]], "largest_force_eV_per_A": 0.061}, "notes_on_the_results": {"warnings": ["Alone, the slab of CaGeN₂ carries a field, by which its bare levels were moved 0.14 eV.", "Alone, the slab of CaGeN₂ has states deep in its gap, as a face that isn't fully reconstructed does. Its bare levels, the dipole and the work may therefore be far from a real surface's, and so may the line-up where the crystals hardly bond.", "The crystals have begun to react or mix, and the values include that. These atoms have lost at least half of their shortest bonds to their own crystal, and are bonded to the other: 1 N of CaGeN₂ (from Ca to Al).", "Alone, the slab of CaGeN₂ has rearranged, moving an atom of N by 3.2 Å. Its bare levels are that slab's, and the work is measured against it."]}, "run_times": ["structure search with the learned potential PET-MAD and D3 (252 atoms): 968 s on 16 vCPUs (AMD EPYC).", "r²SCAN+rVV10 potentials and edges of a bulk crystal in our DFT code (8 atoms): 5 s on 16 vCPUs (AMD EPYC).", "HSE06 band edges of a bulk crystal in our DFT code (8 atoms): 9 s on 16 vCPUs (Intel Xeon).", "r²SCAN+rVV10 relaxation of a slab in our DFT code, 7 runs (84 to 252 atoms): 21 to 1,129 s each on 16 vCPUs (AMD EPYC).", "r²SCAN+rVV10 single point of a slab in our DFT code, 4 runs (168 to 252 atoms): 154 to 408 s each on 60 vCPUs (AMD EPYC, Intel Xeon).", "r²SCAN+rVV10 single point of a slab in our DFT code, 3 runs (84 to 168 atoms): 33 to 369 s each on 16 vCPUs (AMD EPYC, Intel Xeon)."]}